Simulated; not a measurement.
{"series": "Adsorption of AlMe3 on hydroxylated Al₂O₃", "what_changes": "its form and face", "about": "These values are gathered from the members' own records, and the series may have further members that aren't given here. A pair of members is compared in the methods that have both. The methods disagree on it if two put it in opposite orders, each by more than any stated margin, and it's otherwise too close to tell if one is within that margin. Signs are counted likewise. A percentage is null where the mean size is within the margin. Agreement between methods doesn't show that they're right.", "quantities": [{"quantity": "adsorption energy, in eV", "methods_and_checks": ["Plane-wave PAW DFT, with one adsorbate in a periodic slab's cell. A learned potential proposed the poses, r²SCAN+rVV10 relaxed the best, and the other functionals took its lowest structure, which they relaxed again on metals and left as it was elsewhere, so another form may be lower in them. Each value is for the lowest structure found in which the adsorbate stays whole, counted from the clean slab and the free adsorbate, and is negative for binding. A member that reacted in every start, or in effect in its lowest structure, is missing. Reactions weren't searched for and no barrier was calculated, so a member with no remark on a lower product may be only metastable too. Members can also differ in their cell, as each one's coverage shows, and unlike surfaces in their slab's thickness and in how fully they're ended."], "members": [{"member": "hydroxylated α-Al₂O₃(0001), with 15.3 bridging OH per nm²", "note": "0.7 per nm²; Al bonded to the surface's O at 1.93 Å; counted from the monomer, though its vapour can be largely dimers; its class is unchecked against measurements", "r²SCAN+rVV10": -1.71, "rev-vdW-DF2": -1.49, "RPBE-D3": -1.49, "HSE06-D3": -1.78, "ωB97M-V": -1.71}, {"member": "hydroxylated α-Al₂O₃(1-102), with 4.1 terminal OH and 4.1 bridging OH per nm²", "note": "0.8 per nm²; Al bonded to the surface's O at 1.90 Å; counted from a metastable form of the clean slab; counted from the monomer, though its vapour can be largely dimers; the search also met a lower product of a reaction, at -2.45 eV in r²SCAN+rVV10; its class is unchecked against measurements", "r²SCAN+rVV10": -1.87, "rev-vdW-DF2": -1.54, "RPBE-D3": -1.58, "HSE06-D3": -1.95, "ωB97M-V": -1.88}, {"member": "amorphous Al₂O₃ with 7.2 OH per nm²", "note": "0.9 per nm²; Al bonded to the surface's O at 1.90 Å, with 1 O–H bond of the slab opened; counted from a metastable form of the clean slab; counted from the monomer, though its vapour can be largely dimers; the search also met a lower product of a reaction, at -1.95 eV in r²SCAN+rVV10; its class is unchecked against measurements", "r²SCAN+rVV10": -1.9, "rev-vdW-DF2": -1.6, "RPBE-D3": -1.59, "HSE06-D3": -1.93, "ωB97M-V": -1.89}], "agreement": {"margin": 0.05, "all methods": {"on_each_member's_sign": {"agree": 3, "disagree": 0}, "on_each_pair's_order": {"agree": 1, "disagree": 0, "too_close_to_tell": 2}}, "rev-vdW-DF2 against r²SCAN+rVV10": {"on_each_member's_sign": {"agree": 3, "disagree": 0}, "on_each_pair's_order": {"agree": 1, "disagree": 0, "too_close_to_tell": 2}, "mean_difference": 0.283, "mean_absolute_difference_as_percent_of_the_mean_size": 15.5, "mean_absolute_difference_in_changes_between_members_as_percent_of_their_mean_size": 57.9}, "RPBE-D3 against r²SCAN+rVV10": {"on_each_member's_sign": {"agree": 3, "disagree": 0}, "on_each_pair's_order": {"agree": 2, "disagree": 0, "too_close_to_tell": 1}, "mean_difference": 0.273, "mean_absolute_difference_as_percent_of_the_mean_size": 15.0, "mean_absolute_difference_in_changes_between_members_as_percent_of_their_mean_size": 47.4}, "HSE06-D3 against r²SCAN+rVV10": {"on_each_member's_sign": {"agree": 3, "disagree": 0}, "on_each_pair's_order": {"agree": 2, "disagree": 0, "too_close_to_tell": 1}, "mean_difference": -0.06, "mean_absolute_difference_as_percent_of_the_mean_size": 3.3, "mean_absolute_difference_in_changes_between_members_as_percent_of_their_mean_size": 26.3}, "ωB97M-V against r²SCAN+rVV10": {"on_each_member's_sign": {"agree": 3, "disagree": 0}, "on_each_pair's_order": {"agree": 2, "disagree": 0, "too_close_to_tell": 1}, "mean_difference": 0.0, "mean_absolute_difference_as_percent_of_the_mean_size": 0.4, "mean_absolute_difference_in_changes_between_members_as_percent_of_their_mean_size": 10.5}}}]}